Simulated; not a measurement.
{"subject": "Diffusion of the Cu vacancy along the (112)[1-10] symmetric tilt boundary of CuAl2 (θ phase)", "series": ["Vacancies, alone or with a guest, diffusing along the (112)[1-10] symmetric tilt boundary of CuAl2 (θ phase), in which the moving element changes", "Diffusion of the Cu vacancy along grain boundaries of CuAl2 (θ phase), in which the boundary changes"], "method": "Plane-wave PAW r²SCAN, at a cutoff of 450 eV, with no spin–orbit coupling, zero-point energy, tunnelling or entropy. The periodic cell has 138 sites and one defect, 9.8 Å from its images. Its size is fixed, as are the atoms at its second boundary, 12.1 Å away. The perfect crystal's cell has 96 sites, and meshes that are about as dense. A learned potential proposed the defect's forms and the hops between them, some of several atoms at once, within about 4.5 Å of the boundary. An optimiser of ours then relaxed on r²SCAN's forces the forms that might be lowest, and the forms and saddles of the lowest routes, aiming at 0.03 eV/Å, on 6 k-points and with a Gaussian smearing of 0.25 eV. Those runs had no spin. Each relaxed hop was traced from end to end, in steps that move no atom by more than about 1 Å, so a short one may have no points but its ends and its top. No frequencies were calculated. Each energy is a single point on 31 k-points, with a search for lower electronic states, extrapolated from a smearing of 0.15 eV. There the program solves a few k-points and interpolates to the rest, and the search's trials take a coarser mesh. The other methods are such single points on r²SCAN's deciding structures, on 31 k-points, scaled to their own volume of CuAl2: PBEsol (360 eV, lengths × 1.0011) and RPBE (360 eV, lengths × 1.0199). Lengths, charges and moments are r²SCAN's. A route is a chain of hops that carries the defect on without end, at least partly along the named direction, and its migration barrier is its highest point over that defect's lowest form. Either element could hop into the vacancy, making antisites near it (up to three in the search's starts), so the defect is any such group that lacks one Cu atom, and it travels whole. Routes that need a second vacancy are left out. The clean boundary has the crystal's composition, and a strongly bound defect may mean that a real one doesn't. Each migration barrier counts from the lowest state in its own cell, so where the boundary binds the mover it can have a higher one than the crystal and still carry more.", "known_errors": "In random cases without a gap, a second search, twice as hard and on another potential, changed the easiest direction's value by 0.03 eV on average (2% of the mean value), and by over 0.1 eV in 4 of 32, and the other direction's by 0.02 eV on average (1% of the mean value), and by over 0.1 eV in 3 of 32. In tests, mostly of metals' grain boundaries, a new search in a cell of about twice the area changed the easiest direction's value by 0.15 eV on average (8% of the mean value), and by over 0.1 eV in 7 of 12, and the other direction's by 0.13 eV on average (6% of the mean value), and by over 0.1 eV in 3 of 11. One ordered boundary or interface at 0 K isn't a real one, which is more disordered and has many routes. ", "lab_check": "Too few measurements could be compared to pass or fail our migration barriers in conducting compounds. The mean error of r²SCAN was 1.56 eV for 3 loosely measured activation energies of guests in films of TiN (205% of their size, with all of ours too high). Such measurements disagree widely, and a film may have open gaps between its grains.", "clean_boundary": {"method": "r²SCAN", "crystal": "θ phase", "disorientation_deg": 59.03, "energy_J_m2": 0.232, "excess_volume_A": 0.06, "roomiest_hole_radius_A": 2.33, "roomiest_hole_radius_in_the_bulk_A": 1.85, "repeat_in_coincidence_cells": 2, "found_by": "A search of 14,672 trials on interatomic potentials, ranked by the learned PET-MAD, varied the grains' slide, the boundary's number of atoms and its repeat, at the crystal's composition. r²SCAN relaxed the lowest candidates, and this is the lowest of those that ended soundly, or the simplest that ties with it."}, "in_the_perfect_crystal": [{"defect": "the Cu vacancy", "searched": {"PET-MAD": {"starts": 156, "forms": 106, "paths": 34}, "r²SCAN": {"forms": 8, "paths": 1}}, "forms": [{"form": "A", "emptiest_Cu_site_before_it_was_emptied": {"neighbours_A": {"Cu": [2.4, 2.4], "Al": [2.56, 2.56, 2.56, 2.56, 2.56, 2.56, 2.56, 2.56]}, "next_atom_beyond_those_A": 4.24, "Voronoi_volume_A3": 12.1}, "nearest_atom_to_that_site_now_A": 2.33, "over_the_lowest_form_eV": {"r²SCAN": 0.0}}, {"form": "B", "antisites": ["Al on Cu, 2.6 Å from the empty site"], "element_of_the_empty_site": "Al", "emptiest_Al_site_before_it_was_emptied": {"neighbours_A": {"Cu": [2.56, 2.56, 2.56, 2.56], "Al": [2.7, 2.85, 2.85, 3.07, 3.07, 3.07, 3.07, 3.19, 3.19, 3.19, 3.19]}, "next_atom_beyond_those_A": 4.24, "Voronoi_volume_A3": 15.6}, "nearest_atom_to_that_site_now_A": 2.33, "over_the_lowest_form_eV": {"r²SCAN": 0.74}}, {"form": "C", "antisites": ["Al on Cu, 4.2 Å from the empty site"], "element_of_the_empty_site": "Al", "emptiest_Al_site_before_it_was_emptied": {"neighbours_A": {"Cu": [2.56, 2.56, 2.56, 2.56], "Al": [2.7, 2.85, 2.85, 3.07, 3.07, 3.07, 3.07, 3.19, 3.19, 3.19, 3.19]}, "next_atom_beyond_those_A": 4.24, "Voronoi_volume_A3": 15.6}, "nearest_atom_to_that_site_now_A": 2.5, "over_the_lowest_form_eV": {"r²SCAN": 1.03}}, {"form": "D", "antisites": ["Al on Cu, 2.6 Å from the empty site", "Al on Cu, 2.6 Å from the empty site", "Cu on Al, 2.9 Å from the empty site"], "element_of_the_empty_site": "Al", "emptiest_Al_site_before_it_was_emptied": {"neighbours_A": {"Cu": [2.56, 2.56, 2.56, 2.56], "Al": [2.7, 2.85, 2.85, 3.07, 3.07, 3.07, 3.07, 3.19, 3.19, 3.19, 3.19]}, "next_atom_beyond_those_A": 4.24, "Voronoi_volume_A3": 15.6}, "nearest_atom_to_that_site_now_A": 2.0, "over_the_lowest_form_eV": {"r²SCAN": 1.03}}, {"form": "E", "antisites": ["Al on Cu, 4.2 Å from the empty site", "Cu on Al, 2.6 Å from the empty site"], "element_of_the_empty_site": "Cu", "emptiest_Cu_site_before_it_was_emptied": {"neighbours_A": {"Cu": [2.4, 2.4], "Al": [2.56, 2.56, 2.56, 2.56, 2.56, 2.56, 2.56, 2.56]}, "next_atom_beyond_those_A": 4.24, "Voronoi_volume_A3": 12.1}, "nearest_atom_to_that_site_now_A": 2.33, "over_the_lowest_form_eV": {"r²SCAN": 1.11}}, {"form": "F", "antisites": ["Al on Cu, 4.2 Å from the empty site", "Cu on Al, 4.2 Å from the empty site"], "element_of_the_empty_site": "Cu", "emptiest_Cu_site_before_it_was_emptied": {"neighbours_A": {"Cu": [2.4, 2.4], "Al": [2.56, 2.56, 2.56, 2.56, 2.56, 2.56, 2.56, 2.56]}, "next_atom_beyond_those_A": 4.24, "Voronoi_volume_A3": 12.1}, "nearest_atom_to_that_site_now_A": 2.33, "over_the_lowest_form_eV": {"r²SCAN": 1.13}}], "main_hops": [{"hop": 1, "between_forms": ["A", "A"], "atoms_that_move_A": [["Cu", 2.26]], "Cu_at_the_top": {"neighbours_A": {"Al": [2.42, 2.42, 2.42, 2.42]}, "next_atom_beyond_those_A": 3.14, "Voronoi_volume_A3": 15.7, "Bader_charge_e": -1.63}, "top_over_its_two_ends_eV": {"r²SCAN": [0.84, 0.84]}, "top_over_the_lowest_form_eV": {"r²SCAN": 0.84}}], "lowest_route_in_any_direction": {"hops_in_a_repeat": 2, "repeat_A": 4.8, "highest_hop": 1, "migration_barrier_eV": {"r²SCAN": 0.84, "PBEsol": 0.78, "RPBE": 0.66}}}], "at_the_boundary": [{"defect": "the Cu vacancy", "searched": {"PET-MAD": {"starts": 801, "forms": 280, "paths": 215}, "r²SCAN": {"forms": 16, "paths": 10, "further_tops_looked_at": 1}}, "forms": [{"form": "A", "emptiest_Cu_site_before_it_was_emptied": {"height_A": 0.21, "neighbours_A": {"Al": [2.39, 2.44, 2.45, 2.52, 2.56, 2.6, 2.69], "Cu": [2.52, 2.74, 2.98]}, "next_atom_beyond_those_A": 3.19, "Voronoi_volume_A3": 13.1}, "nearest_atom_to_that_site_now_A": 2.09, "over_the_lowest_form_eV": {"r²SCAN": 0.0}}, {"form": "B", "antisites": ["Al on Cu, 3.7 Å from the empty site", "Cu on Al, 4.8 Å from the empty site"], "element_of_the_empty_site": "Cu", "emptiest_Cu_site_before_it_was_emptied": {"height_A": 0.21, "neighbours_A": {"Al": [2.39, 2.44, 2.45, 2.52, 2.56, 2.6, 2.69], "Cu": [2.52, 2.74, 2.98]}, "next_atom_beyond_those_A": 3.19, "Voronoi_volume_A3": 13.1}, "nearest_atom_to_that_site_now_A": 2.05, "over_the_lowest_form_eV": {"r²SCAN": 0.04}}, {"form": "C", "emptiest_Cu_site_before_it_was_emptied": {"height_A": 0.03, "neighbours_A": {"Al": [2.43, 2.46, 2.58, 2.59, 2.62, 2.66, 2.77], "Cu": [2.48, 2.72]}, "next_atom_beyond_those_A": 3.1, "Voronoi_volume_A3": 13.8}, "nearest_atom_to_that_site_now_A": 2.17, "over_the_lowest_form_eV": {"r²SCAN": 0.12}}, {"form": "D", "antisites": ["Al on Cu, 4.8 Å from the empty site", "Cu on Al, 2.8 Å from the empty site"], "element_of_the_empty_site": "Cu", "emptiest_Cu_site_before_it_was_emptied": {"height_A": 0.03, "neighbours_A": {"Al": [2.43, 2.46, 2.58, 2.59, 2.62, 2.66, 2.77], "Cu": [2.48, 2.72]}, "next_atom_beyond_those_A": 3.1, "Voronoi_volume_A3": 13.8}, "nearest_atom_to_that_site_now_A": 2.18, "over_the_lowest_form_eV": {"r²SCAN": 0.2}}, {"form": "E", "antisites": ["Cu on Al, 4.8 Å from the empty site"], "atoms_between_sites": ["Al", "Al", "Al", "Al"], "element_of_the_empty_site": "Al", "emptiest_Al_site_before_it_was_emptied": {"height_A": 0.68, "neighbours_A": {"Cu": [2.44, 2.46, 2.56, 2.62, 2.66], "Al": [2.67, 2.74, 2.75, 2.76, 2.82, 3.07]}, "next_atom_beyond_those_A": 3.5, "Voronoi_volume_A3": 14.5}, "nearest_atom_to_that_site_now_A": 1.43, "host_atoms_well_off_their_sites": 2, "over_the_lowest_form_eV": {"r²SCAN": 0.2}}, {"form": "F", "antisites": ["Al on Cu, 3.7 Å from the empty site", "Cu on Al, 2.5 Å from the empty site"], "element_of_the_empty_site": "Cu", "emptiest_Cu_site_before_it_was_emptied": {"height_A": 0.21, "neighbours_A": {"Al": [2.39, 2.44, 2.45, 2.52, 2.56, 2.6, 2.69], "Cu": [2.52, 2.74, 2.98]}, "next_atom_beyond_those_A": 3.19, "Voronoi_volume_A3": 13.1}, "nearest_atom_to_that_site_now_A": 1.94, "over_the_lowest_form_eV": {"r²SCAN": 0.31}}, {"form": "G", "atoms_between_sites": ["Al", "Al", "Al", "Al", "Cu"], "element_of_the_empty_site": "Al", "emptiest_Al_site_before_it_was_emptied": {"height_A": 0.68, "neighbours_A": {"Cu": [2.45, 2.5, 2.52, 2.56, 2.61, 2.77], "Al": [2.66, 2.7, 2.76, 2.84, 2.9, 3.08]}, "next_atom_beyond_those_A": 3.63, "Voronoi_volume_A3": 13.7}, "nearest_atom_to_that_site_now_A": 1.4, "host_atoms_well_off_their_sites": 3, "over_the_lowest_form_eV": {"r²SCAN": 0.35}}, {"form": "H", "antisites": ["Al on Cu, 2.4 Å from the empty site"], "atoms_between_sites": ["Cu"], "element_of_the_empty_site": "Al", "emptiest_Al_site_before_it_was_emptied": {"height_A": 0.22, "neighbours_A": {"Cu": [2.43, 2.46, 2.49], "Al": [2.66, 2.68, 2.82, 2.92, 2.94, 2.96, 2.99, 3.01, 3.06]}, "next_atom_beyond_those_A": 3.76, "Voronoi_volume_A3": 14.9}, "nearest_atom_to_that_site_now_A": 1.62, "host_atoms_well_off_their_sites": 1, "over_the_lowest_form_eV": {"r²SCAN": 0.69}}, {"form": "I", "antisites": ["Al on Cu, 4.0 Å from the empty site", "Cu on Al, 2.5 Å from the empty site"], "element_of_the_empty_site": "Cu", "emptiest_Cu_site_before_it_was_emptied": {"height_A": 0.03, "neighbours_A": {"Al": [2.43, 2.46, 2.58, 2.59, 2.62, 2.66, 2.77], "Cu": [2.48, 2.72]}, "next_atom_beyond_those_A": 3.1, "Voronoi_volume_A3": 13.8}, "nearest_atom_to_that_site_now_A": 2.15, "over_the_lowest_form_eV": {"r²SCAN": 0.71}}, {"form": "J", "antisites": ["Al on Cu, 3.7 Å from the empty site", "Cu on Al, 2.8 Å from the empty site"], "atoms_between_sites": ["Cu"], "element_of_the_empty_site": "Cu", "emptiest_Cu_site_before_it_was_emptied": {"height_A": 0.03, "neighbours_A": {"Al": [2.43, 2.46, 2.58, 2.59, 2.62, 2.66, 2.77], "Cu": [2.48, 2.72]}, "next_atom_beyond_those_A": 3.1, "Voronoi_volume_A3": 13.8}, "nearest_atom_to_that_site_now_A": 1.99, "over_the_lowest_form_eV": {"r²SCAN": 0.77}}, {"form": "K", "antisites": ["Al on Cu, 2.5 Å from the empty site"], "atoms_between_sites": ["Al", "Cu"], "element_of_the_empty_site": "Al", "emptiest_Al_site_before_it_was_emptied": {"height_A": 0.87, "neighbours_A": {"Cu": [2.53, 2.63, 2.69, 2.94, 3.1], "Al": [2.74, 2.81, 2.82, 2.86, 2.99, 3.01, 3.14, 3.18]}, "next_atom_beyond_those_A": 3.28, "Voronoi_volume_A3": 16.0}, "nearest_atom_to_that_site_now_A": 2.21, "over_the_lowest_form_eV": {"r²SCAN": 0.88}}, {"form": "L", "antisites": ["Al on Cu, 4.0 Å from the empty site", "Cu on Al, 2.4 Å from the empty site"], "element_of_the_empty_site": "Cu", "emptiest_Cu_site_before_it_was_emptied": {"height_A": 1.54, "neighbours_A": {"Al": [2.43, 2.48, 2.53, 2.54, 2.66, 2.66, 2.7, 2.71, 3.12], "Cu": [2.51, 2.74]}, "next_atom_beyond_those_A": 4.03, "Voronoi_volume_A3": 13.1}, "nearest_atom_to_that_site_now_A": 2.23, "over_the_lowest_form_eV": {"r²SCAN": 0.92}}, {"form": "M", "antisites": ["Al on Cu, 2.5 Å from the empty site"], "atoms_between_sites": ["Al", "Cu"], "element_of_the_empty_site": "Al", "emptiest_Al_site_before_it_was_emptied": {"height_A": 0.68, "neighbours_A": {"Cu": [2.45, 2.5, 2.52, 2.56, 2.61, 2.77], "Al": [2.66, 2.7, 2.76, 2.84, 2.9, 3.08]}, "next_atom_beyond_those_A": 3.63, "Voronoi_volume_A3": 13.7}, "nearest_atom_to_that_site_now_A": 1.78, "host_atoms_well_off_their_sites": 1, "over_the_lowest_form_eV": {"r²SCAN": 0.98}}], "main_hops": [{"hop": 1, "between_forms": ["L", "C"], "atoms_that_move_A": [["Cu", 2.18], ["Al", 1.67]], "Cu_at_the_top": {"height_A": 0.16, "neighbours_A": {"Al": [2.46, 2.54, 2.57, 2.58, 2.68, 2.96, 2.97], "Cu": [2.66, 2.84, 3.06]}, "next_atom_beyond_those_A": 3.39, "Voronoi_volume_A3": 15.8}, "top_over_its_two_ends_eV": {"r²SCAN": [0.26, 1.07]}, "top_over_the_lowest_form_eV": {"r²SCAN": 1.18}}, {"hop": 2, "between_forms": ["M", "J"], "atoms_that_move_A": [["Cu", 2.38]], "Cu_at_the_top": {"height_A": 0.1, "neighbours_A": {"Al": [2.39, 2.46, 2.47, 2.5, 2.55], "Cu": [2.65]}, "next_atom_beyond_those_A": 2.99, "Voronoi_volume_A3": 15.2}, "top_over_its_two_ends_eV": {"r²SCAN": [0.34, 0.55]}, "top_over_the_lowest_form_eV": {"r²SCAN": 1.31}}, {"hop": 3, "between_forms": ["A", "H"], "atoms_that_move_A": [["Cu", 2.77], ["Al", 2.1], ["Cu", 1.28]], "Cu_at_the_top": {"height_A": 0.36, "neighbours_A": {"Al": [2.34, 2.42, 2.44, 2.49, 2.8, 2.82], "Cu": [2.65]}, "next_atom_beyond_those_A": 3.11, "Voronoi_volume_A3": 15.7}, "top_over_its_two_ends_eV": {"r²SCAN": [1.35, 0.66]}, "top_over_the_lowest_form_eV": {"r²SCAN": 1.35}}, {"hop": 4, "between_forms": ["K", "I"], "atoms_that_move_A": [["Al", 2.32], ["Cu", 1.21]], "Al_at_the_top": {"height_A": 0.36, "neighbours_A": {"Cu": [2.37, 2.46, 2.51], "Al": [2.54, 2.55, 2.61]}, "next_atom_beyond_those_A": 3.09, "Voronoi_volume_A3": 17.4}, "top_over_its_two_ends_eV": {"r²SCAN": [0.52, 0.69]}, "top_over_the_lowest_form_eV": {"r²SCAN": 1.4}}], "lowest_route_along_[1-10]": {"hops_in_a_repeat": 10, "repeat_A": {"[1-10]": 8.49, "[11-1]": 4.88}, "highest_hop": 4, "migration_barrier_eV": {"r²SCAN": 1.4, "PBEsol": 1.48, "RPBE": 1.21}}, "lowest_route_along_[11-1]": {"hops_in_a_repeat": 10, "repeat_A": {"[1-10]": 8.49, "[11-1]": 4.88}, "highest_hop": 4, "migration_barrier_eV": {"r²SCAN": 1.4, "PBEsol": 1.48, "RPBE": 1.21}}}], "result": {"in the perfect crystal": {"migration_barrier_eV": {"r²SCAN": 0.84, "PBEsol": 0.78, "RPBE": 0.66}}, "along [1-10]": {"migration_barrier_eV": {"r²SCAN": 1.4, "PBEsol": 1.48, "RPBE": 1.21}}, "along [11-1]": {"migration_barrier_eV": {"r²SCAN": 1.4, "PBEsol": 1.48, "RPBE": 1.21}}, "segregation_energy_eV_negative_if_bound": {"r²SCAN": -0.79, "PBEsol": -0.81, "RPBE": -0.69}, "easiest_top_over_the_lowest_state_in_the_perfect_crystal_eV": {"r²SCAN": 0.6, "PBEsol": 0.66, "RPBE": 0.52}, "easiest_direction_less_the_perfect_crystal_eV": {"r²SCAN": 0.56, "PBEsol": 0.7, "RPBE": 0.55}, "agreement": "The methods agree on the sign. In r²SCAN, PBEsol and RPBE the migration barrier is higher along the boundary. They span 0.15 eV, or 21% of the largest.", "with_the_segregation_energy_counted": {"about": "That difference plus the segregation energy is the change in the activation energy of the flux that this defect carries, while it's dilute and in equilibrium with the perfect crystal. A strongly bound one soon fills its sites, and then gains less. Another defect may carry more.", "easiest_direction_less_the_perfect_crystal_eV": {"r²SCAN": -0.23, "PBEsol": -0.12, "RPBE": -0.14}, "agreement": "The methods agree on the sign. In r²SCAN, PBEsol and RPBE that flux has a lower activation energy along the boundary. They span 0.11 eV, or 48% of the largest."}, "log10_rates": {"about": "The common logarithm of (kT/h) exp(−E/kT), per second, with that migration barrier as E. The prefactor is assumed, and entropies and correlation are left out, so it may be off by a few powers of ten. It's for a defect that is already there.", "at_100_C": {"easiest direction": {"r²SCAN": -6.0, "PBEsol": -7.1, "RPBE": -3.5, "spread": 3.6}, "perfect crystal": {"r²SCAN": 1.5, "PBEsol": 2.4, "RPBE": 4.0, "spread": 2.5}}, "at_400_C": {"easiest direction": {"r²SCAN": 2.7, "PBEsol": 2.1, "RPBE": 4.1, "spread": 2.0}, "perfect crystal": {"r²SCAN": 6.9, "PBEsol": 7.3, "RPBE": 8.2, "spread": 1.3}}}}, "structures": {"of": "the Cu vacancy, at the boundary, relaxed in r²SCAN", "cell_A": [[8.4873, 4.8752, 0.0], [0.0, 9.7504, 0.0], [0.0, 0.0, 24.1337]], "boundary_at_z_A": 12.07, "symbols": "Al Al Al Al Al Al Al Al Al Al Al Al Al Al Al Cu Cu Cu Cu Cu Cu Cu Cu Cu Cu Cu Al Al Al Al Al Al Al Al Al Al Al Al Al Al Al Al Al Al Al Al Al Al Al Al Al Al Al Al Al Al Al Al Al Al Al Al Al Al Al Al Al Al Al Al Al Al Al Al Al Al Al Al Al Al Al Al Al Al Al Al Al Al Al Al Al Al Al Al Al Al Al Al Al Al Al Al Al Cu Cu Cu Cu Cu Cu Cu Cu Cu Cu Cu Cu Cu Cu Cu Cu Cu Cu Cu Cu Cu Cu Cu Cu Cu Cu Cu Cu Cu Cu Cu Cu Cu Cu", "lowest_form_A": [[5.26, 6.21, 0.24], [5.37, 11.35, 0.3], [1.02, 3.48, 0.87], [1.04, 8.43, 1.06], [6.68, 4.68, 1.79], [3.84, 9.62, 1.83], [6.82, 9.65, 1.85], [3.94, 4.65, 1.85], [4.6, 9.84, 22.17], [7.44, 8.48, 22.81], [7.35, 13.24, 23.09], [3.24, 3.05, 23.46], [3.14, 7.98, 23.46], [8.26, 5.86, 23.91], [8.46, 10.73, 23.94], [2.21, 10.49, 0.03], [5.4, 8.66, 0.21], [7.33, 7.24, 1.54], [7.44, 12.09, 1.56], [3.24, 7.19, 1.64], [3.24, 2.31, 1.65], [5.28, 12.27, 22.18], [5.28, 7.36, 22.19], [1.08, 7.25, 22.24], [1.07, 2.35, 22.29], [2.49, 5.52, 24.07], [1.13, 5.88, 2.4], [1.09, 1.11, 2.42], [5.35, 12.12, 3.08], [5.32, 7.29, 3.1], [8.26, 13.33, 3.77], [8.25, 8.42, 3.79], [2.43, 3.53, 3.84], [2.45, 8.4, 3.84], [5.36, 4.73, 4.47], [5.36, 9.61, 4.48], [1.1, 1.21, 5.23], [1.12, 6.09, 5.24], [6.72, 7.28, 5.88], [6.72, 12.16, 5.88], [4.0, 7.25, 5.92], [4.0, 2.38, 5.92], [1.12, 8.44, 6.54], [1.11, 3.56, 6.54], [5.36, 4.91, 7.31], [5.36, 9.78, 7.31], [8.3, 11.01, 7.95], [8.3, 6.13, 7.94], [2.47, 10.94, 8.02], [2.47, 6.06, 8.01], [5.37, 7.24, 8.64], [5.37, 12.12, 8.64], [1.1, 8.64, 9.35], [1.11, 3.77, 9.35], [6.73, 9.87, 9.84], [6.74, 4.99, 9.84], [3.86, 9.65, 10.16], [3.86, 4.78, 10.15], [1.13, 6.24, 11.01], [1.13, 1.37, 11.0], [5.28, 11.54, 11.4], [5.27, 6.66, 11.4], [0.12, 8.8, 11.87], [0.11, 3.93, 11.88], [3.12, 8.06, 12.41], [3.13, 3.19, 12.41], [7.43, 11.13, 13.04], [7.43, 6.26, 13.03], [1.79, 9.94, 13.81], [4.5, 5.07, 13.83], [1.79, 5.07, 13.81], [4.51, 9.94, 13.83], [7.35, 8.71, 14.46], [7.35, 13.59, 14.45], [3.14, 2.5, 15.16], [3.13, 7.37, 15.16], [0.23, 1.32, 15.81], [0.23, 6.2, 15.81], [6.02, 11.1, 15.86], [6.02, 6.22, 15.86], [3.12, 9.9, 16.51], [3.12, 5.02, 16.51], [7.37, 13.41, 17.27], [7.37, 8.54, 17.27], [1.76, 7.36, 17.91], [1.77, 2.48, 17.91], [4.48, 7.38, 17.95], [4.48, 12.26, 17.95], [7.37, 6.2, 18.58], [7.37, 11.07, 18.58], [3.12, 9.73, 19.34], [3.13, 4.85, 19.35], [0.2, 3.62, 19.98], [0.21, 8.5, 19.99], [6.03, 3.68, 20.04], [6.02, 8.57, 20.06], [3.13, 7.39, 20.68], [3.12, 2.5, 20.68], [7.38, 5.94, 21.37], [7.39, 10.93, 21.4], [1.72, 4.75, 21.9], [1.76, 9.66, 21.92], [4.55, 4.93, 22.08], [7.45, 6.04, 3.75], [7.5, 10.93, 3.8], [3.24, 6.0, 3.82], [3.23, 10.89, 3.85], [7.48, 4.84, 5.86], [7.48, 9.71, 5.88], [3.24, 9.68, 5.92], [3.24, 4.8, 5.92], [7.49, 13.39, 7.96], [7.5, 8.51, 7.96], [3.24, 8.49, 8.02], [3.24, 3.61, 8.02], [3.22, 2.35, 10.14], [3.21, 7.23, 10.14], [7.42, 7.39, 10.23], [7.42, 12.26, 10.23], [6.11, 9.08, 12.04], [6.12, 4.21, 12.05], [1.05, 7.42, 13.65], [1.05, 2.55, 13.65], [5.24, 7.45, 13.72], [5.24, 12.32, 13.72], [0.99, 8.62, 15.81], [1.0, 3.74, 15.82], [5.24, 8.64, 15.88], [5.24, 3.76, 15.87], [1.0, 9.8, 17.91], [1.0, 4.92, 17.91], [5.25, 4.94, 17.96], [5.25, 9.83, 17.97], [1.0, 1.24, 20.01], [1.0, 6.12, 20.0], [5.26, 6.15, 20.04], [5.25, 11.01, 20.06]], "top_of_the_easiest_route_A": [[5.26, 6.21, 0.24], [5.37, 11.35, 0.3], [1.02, 3.48, 0.87], [1.04, 8.43, 1.06], [6.68, 4.68, 1.79], [3.84, 9.62, 1.83], [6.82, 9.65, 1.85], [3.94, 4.65, 1.85], [4.6, 9.84, 22.17], [7.44, 8.48, 22.81], [7.35, 13.24, 23.09], [3.24, 3.05, 23.46], [3.14, 7.98, 23.46], [8.26, 5.86, 23.91], [8.46, 10.73, 23.94], [2.21, 10.49, 0.03], [5.4, 8.66, 0.21], [7.33, 7.24, 1.54], [7.44, 12.09, 1.56], [3.24, 7.19, 1.64], [3.24, 2.31, 1.65], [5.28, 12.27, 22.18], [5.28, 7.36, 22.19], [1.08, 7.25, 22.24], [1.07, 2.35, 22.29], [2.49, 5.52, 24.07], [1.12, 5.88, 2.39], [1.08, 1.11, 2.4], [5.34, 12.13, 3.07], [5.32, 7.3, 3.08], [8.24, 13.33, 3.77], [8.24, 8.43, 3.79], [2.41, 3.54, 3.82], [2.43, 8.41, 3.82], [5.34, 4.74, 4.46], [5.34, 9.62, 4.46], [1.08, 1.24, 5.21], [1.1, 6.1, 5.22], [6.71, 7.29, 5.87], [6.69, 12.18, 5.87], [3.99, 7.26, 5.88], [3.99, 2.39, 5.89], [1.07, 8.45, 6.48], [1.09, 3.57, 6.54], [5.32, 4.93, 7.28], [5.34, 9.78, 7.29], [8.27, 11.04, 7.91], [8.18, 6.12, 8.0], [2.4, 10.98, 7.95], [2.45, 6.08, 7.98], [5.35, 7.25, 8.61], [5.33, 12.15, 8.61], [1.1, 8.75, 9.19], [1.08, 3.66, 9.35], [6.78, 9.86, 9.84], [7.06, 4.89, 10.29], [3.98, 9.72, 9.88], [3.92, 4.81, 10.06], [1.06, 6.15, 10.62], [1.11, 1.44, 11.09], [5.17, 11.47, 11.41], [5.34, 6.61, 11.36], [1.16, 7.34, 13.57], [-0.02, 4.04, 11.92], [3.34, 8.46, 12.26], [3.12, 3.27, 12.36], [7.37, 2.5, 12.43], [7.46, 6.11, 13.05], [1.82, 9.99, 13.76], [4.67, 4.99, 13.88], [1.78, 4.88, 14.01], [4.58, 9.98, 13.93], [7.36, 8.78, 14.43], [7.34, 13.66, 14.62], [3.15, 2.47, 15.14], [3.27, 7.32, 15.27], [0.26, 1.26, 15.82], [0.23, 6.14, 15.91], [6.07, 11.09, 15.91], [6.07, 6.2, 15.92], [3.16, 9.88, 16.53], [3.14, 4.96, 16.56], [7.4, 13.39, 17.34], [7.38, 8.51, 17.3], [1.79, 7.33, 17.93], [1.8, 2.43, 17.95], [4.5, 7.37, 17.98], [4.49, 12.23, 17.99], [7.4, 6.16, 18.59], [7.4, 11.03, 18.61], [3.14, 9.72, 19.35], [3.15, 4.84, 19.39], [0.22, 3.59, 20.0], [0.23, 8.48, 20.0], [6.05, 3.67, 20.06], [6.04, 8.56, 20.07], [3.14, 7.38, 20.69], [3.13, 2.48, 20.7], [7.39, 5.94, 21.38], [7.4, 10.93, 21.4], [1.73, 4.74, 21.92], [1.76, 9.65, 21.93], [4.55, 4.93, 22.08], [7.44, 6.05, 3.74], [7.48, 10.93, 3.8], [3.22, 6.01, 3.81], [3.21, 10.9, 3.82], [7.46, 4.86, 5.85], [7.46, 9.73, 5.87], [3.21, 9.71, 5.88], [3.2, 4.82, 5.89], [7.41, 13.46, 7.97], [7.48, 8.51, 7.94], [3.2, 8.48, 7.93], [3.22, 3.64, 7.99], [3.21, 2.37, 10.1], [3.18, 7.32, 10.1], [7.41, 7.39, 10.21], [7.43, 12.23, 10.06], [5.94, 9.04, 11.95], [0.79, 8.77, 11.57], [3.07, 5.96, 12.26], [1.03, 2.55, 13.6], [5.27, 7.4, 13.7], [5.27, 12.34, 13.71], [1.08, 8.55, 15.76], [0.99, 3.64, 15.89], [5.3, 8.61, 15.88], [5.25, 3.71, 15.93], [1.03, 9.75, 17.9], [1.03, 4.88, 17.95], [5.26, 4.92, 17.99], [5.27, 9.81, 17.98], [1.01, 1.21, 20.01], [1.02, 6.1, 20.02], [5.26, 6.14, 20.06], [5.27, 11.0, 20.08]]}, "run_times": ["search for forms and paths on the learned potential PET-MAD (137 atoms): 2,344 s on 16 vCPUs (AMD EPYC).", "r²SCAN relaxations of forms, paths and saddles in the DFT code, 29 runs (95 to 137 atoms): 101 to 885 s each on 8 vCPUs (AMD EPYC, Intel Xeon).", "search for forms and paths on the learned potential PET-MAD, 6 runs (95 to 137 atoms): 2 to 1,118 s each on 8 vCPUs (AMD EPYC, Intel Xeon).", "r²SCAN single point, with a search for lower electronic states, in the DFT code, 18 runs (137 to 138 atoms): 25 to 29 s each on one H200.", "PBEsol stresses of the perfect crystal, for its lattice, in the DFT code (6 atoms): 51 s on 16 vCPUs (AMD EPYC).", "PBEsol single point, with a search for lower electronic states, in the DFT code, 5 runs (137 to 138 atoms): 13 to 15 s each on one H200.", "RPBE stresses of the perfect crystal, for its lattice, in the DFT code (6 atoms): 49 s on 16 vCPUs (AMD EPYC).", "RPBE single point, with a search for lower electronic states, in the DFT code, 4 runs (137 atoms): 13 to 14 s each on one H200.", "RPBE single point, with a search for lower electronic states, in the DFT code (138 atoms): 16 s on one H100.", "r²SCAN single point, with a search for lower electronic states, in the DFT code, 8 runs (95 to 96 atoms): 247 to 474 s each on 8 vCPUs (AMD EPYC, Intel Xeon).", "PBEsol single point, with a search for lower electronic states, in the DFT code, 3 runs (95 to 96 atoms): 120 to 180 s each on 8 vCPUs (AMD EPYC).", "RPBE single point, with a search for lower electronic states, in the DFT code, 3 runs (95 to 96 atoms): 129 to 175 s each on 8 vCPUs (AMD EPYC)."]}